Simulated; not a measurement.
{"formula": "Fr2NaRh3F12", "space_group": "R-3m", "property": "effective masses", "method": {"name": "r²SCAN without spin–orbit coupling or phonons, as the bare bands' conductivity masses, averaged over each edge's carriers at 300 K", "program": "The DFT code and BoltzTraP2 26.3.1"}, "notes": ["A carrier's mass is the harmonic mean over directions.", "The distance to the next band is the least at one k-point, among the states within 0.1 eV of the edge.", "Spin–orbit coupling on its heavy atoms can change the masses markedly.", "Values are capped at 50 mₑ. A heavier mass is only rough, and the interpolation's noise can make it far too light.", "Coordinates of k are in the reciprocal axes of the conventional cell.", "The remaining notes are on the crystal's structure and ground state.", "Nearly all the compounds of Fr from which the hull is built are copies of like elements' compounds, so a missing competing phase is likelier than usual.", "In our tests on compounds of Rh, Ir, Pd, Pt or Au with oxygen or a halogen, the gap in r²SCAN was typically 30 to 50% narrower than HSE06's, which may itself be too wide.", "With spin–orbit coupling a gap in r²SCAN is usually too narrow, so it needn't be nearer the real one than the gap without."], "caution": "Some of these results are doubtful; see the notes after them.", "structure": {"cell": {"a": 7.369, "c": 19.191}, "sites": [["Fr", "6c", 0, 0, 0.373], ["Na", "3a", 0, 0, 0], ["Rh", "9d", 0.5, 0, 0.5], ["F", "18h", 0.1362, 0.8638, 0.1829], ["F", "18h", 0.1464, 0.8536, 0.9347]], "relaxed_in": "r²SCAN", "starting_structure": "a guess, made by putting other elements into another crystal's structure, with its cell estimated from like compounds, by learned potentials and a fit to DFT's volumes"}, "values": {"electron_mass_mₑ": 4.7, "electron_masses_by_direction_mₑ": {"in the ab plane": 3.1, "along c": "over 50"}, "electron_density_of_states_mass_mₑ": 13, "effective_density_of_conduction_states_at_300_K_per_cm3": 1.1e+21, "conduction_bottom_at": "zone-boundary point k = (0, 0, 1.5)", "distance_to_the_next_conduction_band_eV": 0.0, "hole_mass_mₑ": 8.4, "hole_masses_by_direction_mₑ": {"in the ab plane": 5.9, "along c": "over 50"}, "hole_density_of_states_mass_mₑ": 24, "effective_density_of_valence_states_at_300_K_per_cm3": 2.9e+21, "valence_top_at": "zone-boundary point k = (0, 0.5, 1)", "distance_to_the_next_valence_band_eV": 0.0}, "ground_state": {"method": "r²SCAN", "program": "dft", "energy_above_hull_meV_per_atom": 0, "magnetic_order": "none"}, "notes_on_the_results": {"notes": ["The conduction band comes within 0.02 eV of its bottom at Γ too.", "Electrons, whose edge lies at the zone-boundary point k = (0, 0, 1.5): 3.11 mₑ in the ab plane and 1300 along c, with a harmonic mean of 4.65. Their band comes within 0.02 eV of that edge at Γ, where the gap counts as direct. Their density-of-states mass, with all bands and valleys, is 12.7 mₑ. Two bands meet at the edge, to within 5 meV.", "The valence band comes within 0.02 eV of its top at Γ too.", "Holes, whose edge lies at the zone-boundary point k = (0, 0.5, 1): 5.90 mₑ in the ab plane and 57 along c, with a harmonic mean of 8.41. Their band comes within 0.02 eV of that edge at Γ, where the gap counts as direct. Their density-of-states mass, with all bands and valleys, is 23.5 mₑ. At the edge's own wavevector, the next band lies 0.24 eV lower. Among the states within 0.1 eV of the edge, that vertical distance falls to zero.", "The gap of these bands, 1.52 eV, is well under HSE06's with spin–orbit coupling, 3.17, but HSE06 can overstate the gaps of such compounds, so either may be the nearer."], "on_the_method": {"known_error": "We have no test on bands as narrow as its electrons' and holes', whose masses depend strongly on the functional, and whose real carriers often hop as small polarons."}}, "run_times": {"this_property": ["r²SCAN single point with band energies, 2 runs (18 atoms, 3×3×3 k-mesh): 20 s (bands at 2 k-points) and 38 s (bands at 32 k-points) on 4 vCPUs (Intel Xeon).", "r²SCAN single point with band energies, 4 runs (18 atoms, 3×3×3 k-mesh): from 23 s (bands at 193 k-points) to 68 s (bands at 320 k-points) on 16 vCPUs (Intel Xeon), summing to 2.9 min.", "BoltzTraP2, band interpolation and Boltzmann transport (18 atoms, 8 bands, 450 irreducible k-points): 7 s on 4 vCPUs (AMD EPYC).", "Together these used 50 vCPU-minutes."]}}